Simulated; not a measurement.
{"material": "R-3c Zr₃O(0001) on R-3m Bi₂Te₃(0001)", "family": "metals on semiconductors and insulators", "design": {"substrate": "Bi2Te3", "film": "Zr3O", "fit": 1}, "method": "One abrupt interface between two stoichiometric slabs in vacuum, at 0 K, with the film strained to the substrate. Indices are on the axes of each space group's standard setting. Each crystal was relaxed beforehand in r²SCAN+rVV10 in VASP. The learned potential PET-MAD ranked its faces and endings, and with D3 chose the arrangement, and but for magnetic metals and some other magnets set the film's thinning and inner displacements and each slab's far face, which DFT holds as they are. r²SCAN+rVV10 in our DFT code (PAW, 480 eV, dipole correction) relaxed up to 6 Å on each side of the interface, and the same atoms of each slab alone, for up to three pairs of endings. The values are those of the pair with the highest work of separation less the cost of its two cuts, which is the potential's less what the bare slabs gain in DFT. Band edges are those of the unstrained bulk crystals in HSE06, plus any spin–orbit shift, lined up by the atoms' potentials in each slab's middle, and followed to the interface along any field there. The spin–orbit shifts of Bi₂Te₃ are HSE06's own, on that build. They're how far the whole zone's edges move, against the mean potential, when the coupling is turned on.", "check_against_measurements": {"summary": "The barriers were compared with published measurements on 249 pairs, whatever face was measured and with a pair's two barriers related by its measured gap, and were 0.45 eV off for electrons and 0.53 for holes (root mean square), with the largest misses on wide gaps. Their differences between two substrates under one metal beat predicting none, though for electrons only narrowly without the gaps of over 5 eV, but those between two metals on one substrate didn't: they were 0.44 eV off against 0.38, though 70% of those measured at 0.2 eV or more had the right sign. The works were compared with those of 62 pairs, mostly from liquid drops on ceramics or glass and then raised by 28% (the median by which the solid metals' calculated surface energies exceed their liquids' measured surface tensions), and were 0.76 J/m² too high on average, most of all on nitrides, SiC and diamond, and their differences were worse than predicting none (1.04 against 0.54 J/m²). The dipole is unchecked. Where two metals' barriers were calculated to differ by 0.65 eV or more, the measured difference was typically a third of that, so a ranking of metals is the calculation's, and may not hold in real contacts. The 25 electron barriers that were calculated at 0.6 eV or less, with 1.5 eV or more for holes, were 0.5 eV too low on average. About a fifth of the library was added after this comparison: most of its magnets, ordered alloys and semimetals, every crystal of over 24 atoms, and those with Pr, Nd or a noble gas. Eleven electron barriers with those metals, seven of them Cr's, were then 0.77 eV off, or 0.43 without Cr on BN, which was 2.2 eV too low. Three more were stopped unfinished.", "properties": {"electron barrier": {"bar": "missed, with an error in a change of substrate of 0.63 eV, against a bar of 0.40 and 1.31 for predicting no change", "least_change_taken_as_resolved": "0.65 eV"}, "hole barrier": {"bar": "missed, with an error in a change of substrate of 0.80 eV, against a bar of 0.40 and 1.71 for predicting no change", "least_change_taken_as_resolved": "0.8 eV"}}, "failed": {"a barrier's change between two metals on one substrate": "an error of 0.44 eV, against a bar of 0.40 and 0.38 for predicting no change", "work of separation": "an error in a change of 1.04 J/m², against a bar of 0.45 and 0.54 for predicting no change"}}, "known_limit": "Against measurements of liquid metals on crystals with a gap, this method's works of separation did worse than predicting no change. They are those of ideal, clean faces, and can be many times the measured ones, above all on diamond, SiC and nitrides. Our DFT code often warns that a k-mesh, which is shifted off Γ, lacks the crystal's symmetry. For 107 bulk crystals with that warning, the HSE06 gaps were within 0.1 eV of VASP's. Its effect on the slabs is untested.", "warnings": ["Nothing tests how far the two crystals would react in time, or whether this interface could be grown. Other faces, endings or oxygen contents can give very different values."], "caution": "Some of these results are doubtful; see the notes after them.", "substrate": {"formula": "Bi2Te3", "space_group": "R-3m", "lattice_lengths_A": [4.393, 4.393, 31.582], "face": "(0001)", "cells_in_the_ending": 1, "outer_planes_before_relaxing": "Te, Bi at 1.7 Å", "on_the_relaxed_bare_face": "each element's outermost atom lies at a depth of 0.0 Å for Te and 1.7 Å for Bi", "hse06_gap_eV": 0.08, "r2scan_rvv10_gap_without_spin_orbit_coupling_eV": 0.72, "spin_orbit_coupling_included": true, "bare_ionisation_energy_eV": 5.29, "bare_electron_affinity_eV": 5.21}, "film": {"formula": "Zr3O", "space_group": "R-3c", "lattice_lengths_A": [5.644, 5.644, 15.541], "face": "(0001)", "cells_in_the_ending": 1, "outer_planes_before_relaxing": "Zr₃, O at 1.3 Å, Zr₃ at 2.6 Å", "on_the_relaxed_bare_face": "each element's outermost atom lies at a depth of 0.0 Å for Zr and 1.2 Å for O", "note": "The lattice lengths are the unstrained crystal's, and the bare levels the strained film's.", "bare_work_function_eV": null}, "fit": "4 cells of Zr₃O(0001) on 7 of Bi₂Te₃(0001), with [2-1-10] along [41-50], in 117.0 Å² and 185 atoms; the film is strained by +3.0% and +3.0% in the plane and −1.9% along its normal", "values": {"electron_barrier_eV": null, "hole_barrier_eV": null, "work_of_separation_J_per_m2": 2.31, "shortest_distance_across_A": 2.82, "interface_dipole_eV": null}, "standard_errors": {"electron_barrier_eV": null, "hole_barrier_eV": null, "interface_dipole_eV": null}, "definitions": {"electron_barrier_eV": "The substrate's conduction edge less the Fermi level.", "hole_barrier_eV": "The Fermi level less the substrate's valence edge.", "work_of_separation_J_per_m2": "The energy to part the interface into two relaxed slabs, with the film still strained.", "shortest_distance_across_A": "The shortest distance between an atom of the substrate and one of the film.", "interface_dipole_eV": "How far joining raises the film's levels against the substrate's, from where a common vacuum level puts them.", "standard_errors": "Rough allowances for tied endings, a field in a slab, charge in r²SCAN's bands or a semimetal's gap on the k-mesh. They aren't statistical, and leave out the method's own error."}, "search": ["the learned potential PET-MAD, with D3's dispersion, relaxed 64 placings of 2 pairs of endings, and has a work of separation of 2.31 J/m² for this one", "Bi₂Te₃ ends, before relaxing and in one cell of its face, in Te, Bi at 1.7 Å", "Zr₃O ends, before relaxing and in one cell of its face, in Zr₃, O at 1.3 Å, Zr₃ at 2.6 Å"], "other_endings": null, "bonding": "shortest distance across 2.82 Å (Zr–Te, the film's atom first); contacts within 1.17 times their covalent radii and 0.7 Å of both atoms' shortest: Zr–Te 17.9 per nm² at 2.82–3.36 Å, Zr–Bi 2.6 per nm² at 3.08–3.14 Å", "structure": {"cell_A": [[-2.197, 11.414, 0.0], [-8.786, -7.609, 0.0], [0.0, 0.0, 56.0]], "symbols": "Te Bi Te Bi Te Te Bi Te Bi Te Te Bi Te Bi Te Te Bi Te Bi Te Te Bi Te Bi Te Te Bi Te Bi Te Te Bi Te Bi Te Te Bi Te Bi Te Te Bi Te Bi Te Te Bi Te Bi Te Te Bi Te Bi Te Te Bi Te Bi Te Te Bi Te Bi Te Te Bi Te Bi Te Te Bi Te Bi Te Te Bi Te Bi Te Te Bi Te Bi Te Te Bi Te Bi Te Te Bi Te Bi Te Te Bi Te Bi Te Te Bi Te Bi Te O Zr Zr Zr O Zr Zr Zr O Zr Zr Zr O Zr Zr Zr O Zr Zr Zr O Zr Zr Zr O Zr Zr Zr O Zr Zr Zr O Zr Zr Zr O Zr Zr Zr O Zr Zr Zr O Zr Zr Zr O Zr Zr Zr O Zr Zr Zr O Zr Zr Zr O Zr Zr Zr O Zr Zr Zr O Zr Zr Zr O Zr Zr Zr O Zr Zr Zr", "substrate_atoms": 105, "positions_from_the_learned_potential_A": [[-6.58, -3.8, 6.76], [-4.39, -2.53, 8.47], [-6.59, -1.26, 10.53], [-6.59, -3.8, 12.57], [-4.39, -2.54, 14.29], [-6.59, -1.27, 17.3], [-4.39, -0.0, 19.02], [-4.39, -2.54, 21.06], [-6.59, -1.27, 23.1], [-4.39, -0.0, 24.81], [-4.39, -2.54, 27.83], [-6.59, -1.27, 29.55], [-6.62, -3.82, 31.62], [-4.58, -2.56, 33.29], [-6.97, -2.73, 36.08], [-8.78, 0.0, 6.76], [-6.58, 1.27, 8.47], [-8.78, 2.54, 10.53], [-8.79, 0.0, 12.57], [-6.59, 1.27, 14.29], [-8.79, 2.54, 17.3], [-6.59, 3.8, 19.02], [-6.59, 1.27, 21.06], [-8.79, 2.54, 23.1], [-6.59, 3.8, 24.81], [-6.59, 1.27, 27.83], [-8.79, 2.54, 29.55], [-8.85, -0.01, 31.67], [-4.48, 0.02, 35.72], [-6.9, 2.29, 36.02], [-4.39, 0.0, 6.76], [-2.19, 1.27, 8.47], [-4.39, 2.54, 10.53], [-4.39, 0.0, 12.57], [-2.2, 1.27, 14.29], [-4.39, 2.54, 17.3], [-2.2, 3.8, 19.02], [-2.2, 1.27, 21.06], [-4.39, 2.54, 23.1], [-2.2, 3.8, 24.81], [-2.2, 1.27, 27.83], [-4.39, 2.54, 29.55], [-4.3, -0.06, 31.74], [-2.02, 0.56, 33.84], [-3.02, 3.51, 36.07], [-6.58, 3.81, 6.76], [-4.39, 5.08, 8.47], [-6.59, 6.34, 10.53], [-6.59, 3.8, 12.57], [-4.39, 5.07, 14.29], [-6.59, 6.34, 17.3], [-4.39, 7.61, 19.02], [-4.39, 5.07, 21.06], [-6.59, 6.34, 23.1], [-4.39, 7.61, 24.81], [-4.39, 5.07, 27.83], [-6.59, 6.34, 29.55], [-6.63, 3.73, 31.57], [-3.83, 5.34, 33.56], [-6.2, 5.86, 36.01], [-10.98, 3.81, 6.76], [-8.78, 5.08, 8.47], [-8.78, -5.07, 10.53], [-8.79, -7.61, 12.57], [-8.79, 5.07, 14.29], [-8.79, -5.07, 17.3], [-6.59, -3.8, 19.02], [-8.79, 5.07, 21.06], [-8.79, -5.07, 23.1], [-6.59, -3.8, 24.81], [-8.79, 5.07, 27.83], [-8.79, -5.07, 29.55], [-8.69, -7.5, 31.45], [-8.62, 4.01, 33.84], [-8.58, -6.2, 36.01], [-2.19, 3.81, 6.76], [-8.78, -2.53, 8.47], [-2.19, 6.34, 10.53], [-2.2, 3.8, 12.57], [-8.79, -2.54, 14.29], [-2.2, 6.34, 17.3], [-8.79, -0.0, 19.02], [-8.79, -2.54, 21.06], [-2.2, 6.34, 23.1], [-8.79, -0.0, 24.81], [-8.79, -2.54, 27.83], [-2.2, 6.34, 29.55], [-2.21, 3.65, 31.6], [-9.53, -2.15, 33.56], [-9.84, -0.08, 36.08], [-4.39, 7.61, 6.76], [-2.19, 8.88, 8.47], [-2.19, -1.26, 10.53], [-4.39, 7.61, 12.57], [-2.2, 8.88, 14.29], [-2.2, -1.27, 17.3], [-0.0, -0.0, 19.02], [-2.2, 8.88, 21.06], [-2.2, -1.27, 23.1], [-0.0, -0.0, 24.81], [-2.2, 8.88, 27.83], [-2.2, -1.27, 29.55], [-4.43, 7.65, 31.66], [-2.12, 9.54, 33.67], [-4.51, 8.94, 36.17], [-6.71, 2.5, 49.24], [-8.12, 1.32, 48.26], [-4.98, 1.86, 48.26], [-7.01, 4.31, 48.26], [-10.0, 1.86, 47.02], [-3.03, 10.03, 45.79], [-9.58, 0.01, 45.8], [-8.6, 3.15, 45.79], [-3.41, 3.13, 44.53], [-4.88, 1.92, 43.26], [-7.11, 4.36, 43.26], [-8.12, 1.21, 43.26], [-6.69, 2.52, 42.0], [-8.53, 3.03, 40.76], [-6.25, 0.69, 40.73], [-5.28, 3.81, 40.71], [-9.99, 1.78, 39.53], [-2.74, 8.22, 38.31], [-8.22, 1.12, 38.24], [-10.3, 3.63, 38.29], [-1.21, 0.59, 49.24], [-2.63, -0.59, 48.26], [-10.48, 3.76, 48.26], [-1.52, 2.41, 48.26], [-4.51, -0.04, 47.02], [-6.32, 0.52, 45.79], [-4.09, -1.89, 45.8], [-3.11, 1.25, 45.79], [-8.9, 5.03, 44.53], [-10.38, 3.82, 43.26], [-1.62, 2.46, 43.26], [-2.62, -0.69, 43.26], [-1.21, 0.6, 42.0], [-3.03, 1.19, 40.76], [-3.0, 10.14, 40.75], [-8.59, -5.74, 40.73], [-4.5, 0.04, 39.48], [-5.98, -1.18, 38.27], [-2.69, -0.57, 38.27], [-4.74, 1.95, 38.16], [-5.61, -3.21, 49.24], [-7.02, -4.39, 48.26], [-6.08, 7.56, 48.26], [-5.91, -1.4, 48.26], [-8.9, -3.84, 47.02], [-1.93, 4.32, 45.79], [-8.48, -5.7, 45.8], [-7.51, -2.56, 45.79], [-4.51, 8.84, 44.53], [-5.98, 7.62, 43.26], [-6.02, -1.35, 43.26], [-7.02, -4.5, 43.26], [-5.61, -3.2, 41.98], [-7.42, -2.66, 40.69], [-7.41, 6.33, 40.74], [-4.19, -1.9, 40.73], [-8.88, -3.86, 39.46], [-1.49, 2.46, 38.22], [-7.16, -4.62, 38.17], [-9.19, -2.04, 38.09], [-2.31, 6.3, 49.24], [-3.73, 5.12, 48.26], [-9.38, -1.95, 48.26], [-2.62, 8.11, 48.26], [-5.61, 5.67, 47.02], [-7.42, 6.23, 45.79], [-5.19, 3.81, 45.8], [-4.21, 6.96, 45.79], [-7.8, -0.67, 44.53], [-9.28, -1.89, 43.26], [-2.72, 8.16, 43.26], [-3.72, 5.01, 43.26], [-2.32, 6.29, 41.98], [-4.18, 6.87, 40.74], [-1.92, 4.44, 40.65], [-9.69, -0.07, 40.75], [-5.68, 5.71, 39.47], [-7.08, 4.28, 38.23], [-3.92, 5.21, 38.16], [-6.13, 7.63, 38.23]], "relaxed_positions_A": [[-6.58, -3.8, 6.76], [-4.39, -2.53, 8.47], [-6.59, -1.26, 10.53], [-6.59, -3.8, 12.57], [-4.39, -2.54, 14.29], [-6.59, -1.27, 17.3], [-4.39, 0.0, 19.02], [-4.39, -2.54, 21.06], [-6.59, -1.27, 23.1], [-4.39, 0.0, 24.81], [-4.39, -2.54, 27.83], [-6.59, -1.27, 29.55], [-6.6, -3.78, 31.61], [-4.57, -2.48, 33.37], [-7.02, -2.74, 35.98], [-8.78, 0.0, 6.76], [-6.58, 1.27, 8.47], [-8.78, 2.54, 10.53], [-8.79, 0.0, 12.57], [-6.59, 1.27, 14.29], [-8.79, 2.54, 17.3], [-6.59, 3.8, 19.02], [-6.59, 1.27, 21.06], [-8.79, 2.54, 23.1], [-6.59, 3.8, 24.81], [-6.59, 1.27, 27.83], [-8.79, 2.54, 29.55], [-8.83, 0.01, 31.67], [-4.46, -0.04, 35.7], [-7.0, 2.36, 35.99], [-4.39, 0.0, 6.76], [-2.19, 1.27, 8.47], [-4.39, 2.54, 10.53], [-4.39, 0.0, 12.57], [-2.2, 1.27, 14.29], [-4.39, 2.54, 17.3], [-2.2, 3.8, 19.02], [-2.2, 1.27, 21.06], [-4.39, 2.54, 23.1], [-2.2, 3.8, 24.81], [-2.2, 1.27, 27.83], [-4.39, 2.54, 29.55], [-4.34, -0.04, 31.71], [-2.09, 0.55, 33.81], [-3.01, 3.48, 35.96], [-6.58, 3.81, 6.76], [-4.39, 5.08, 8.47], [-6.59, 6.34, 10.53], [-6.59, 3.8, 12.57], [-4.39, 5.07, 14.29], [-6.59, 6.34, 17.3], [-4.39, 7.61, 19.02], [-4.39, 5.07, 21.06], [-6.59, 6.34, 23.1], [-4.39, 7.61, 24.81], [-4.39, 5.07, 27.83], [-6.59, 6.34, 29.55], [-6.63, 3.74, 31.58], [-3.96, 5.29, 33.55], [-6.32, 5.9, 35.95], [-10.98, 3.81, 6.76], [-8.78, 5.08, 8.47], [-8.78, -5.07, 10.53], [-8.79, -7.61, 12.57], [-8.79, 5.07, 14.29], [-8.79, -5.07, 17.3], [-6.59, -3.8, 19.02], [-8.79, 5.07, 21.06], [-8.79, -5.07, 23.1], [-6.59, -3.8, 24.81], [-8.79, 5.07, 27.83], [-8.79, -5.07, 29.55], [-8.68, -7.48, 31.43], [-8.72, 3.93, 33.85], [-8.63, -6.22, 35.96], [-2.19, 3.81, 6.76], [-8.78, -2.53, 8.47], [-2.19, 6.34, 10.53], [-2.2, 3.8, 12.57], [-8.79, -2.54, 14.29], [-2.2, 6.34, 17.3], [-8.79, 0.0, 19.02], [-8.79, -2.54, 21.06], [-2.2, 6.34, 23.1], [-8.79, 0.0, 24.81], [-8.79, -2.54, 27.83], [-2.2, 6.34, 29.55], [-2.22, 3.68, 31.6], [-9.6, -2.11, 33.54], [-9.72, -0.08, 36.03], [-4.39, 7.61, 6.76], [-2.19, 8.88, 8.47], [-2.19, -1.26, 10.53], [-4.39, 7.61, 12.57], [-2.2, 8.88, 14.29], [-2.2, -1.27, 17.3], [0.0, 0.0, 19.02], [-2.2, 8.88, 21.06], [-2.2, -1.27, 23.1], [0.0, 0.0, 24.81], [-2.2, 8.88, 27.83], [-2.2, -1.27, 29.55], [-4.47, 7.63, 31.64], [-2.3, 9.49, 33.6], [-4.3, 8.79, 36.12], [-6.65, 2.46, 49.17], [-8.07, 1.28, 48.19], [-4.93, 1.82, 48.19], [-6.96, 4.27, 48.19], [-9.95, 1.83, 46.95], [-2.97, 10.0, 45.72], [-9.53, -0.03, 45.73], [-8.55, 3.12, 45.73], [-3.36, 3.1, 44.46], [-4.83, 1.88, 43.19], [-7.06, 4.32, 43.19], [-8.06, 1.17, 43.19], [-6.64, 2.47, 41.93], [-8.47, 2.98, 40.7], [-6.19, 0.66, 40.64], [-5.24, 3.78, 40.65], [-9.94, 1.77, 39.47], [-2.62, 8.12, 38.27], [-8.17, 1.06, 38.22], [-10.17, 3.63, 38.21], [-1.16, 0.56, 49.17], [-2.58, -0.62, 48.19], [-10.42, 3.72, 48.19], [-1.47, 2.37, 48.19], [-4.46, -0.07, 46.95], [-6.27, 0.48, 45.72], [-4.04, -1.93, 45.73], [-3.06, 1.21, 45.73], [-8.85, 5.0, 44.46], [-10.32, 3.78, 43.19], [-1.57, 2.42, 43.19], [-2.57, -0.73, 43.19], [-1.16, 0.56, 41.92], [-2.97, 1.16, 40.65], [-2.95, 10.12, 40.66], [-8.55, -5.77, 40.64], [-4.43, 0.01, 39.39], [-5.9, -1.27, 38.18], [-2.59, -0.62, 38.16], [-4.76, 1.91, 38.06], [-5.55, -3.25, 49.17], [-6.97, -4.43, 48.19], [-6.03, 7.53, 48.19], [-5.86, -1.43, 48.19], [-8.85, -3.88, 46.95], [-1.87, 4.29, 45.72], [-8.43, -5.73, 45.73], [-7.45, -2.59, 45.73], [-4.46, 8.8, 44.46], [-5.93, 7.59, 43.19], [-5.96, -1.38, 43.19], [-6.96, -4.53, 43.19], [-5.56, -3.22, 41.91], [-7.37, -2.69, 40.61], [-7.35, 6.33, 40.66], [-4.14, -1.91, 40.66], [-8.83, -3.91, 39.36], [-1.48, 2.46, 38.15], [-7.05, -4.64, 38.11], [-9.13, -2.02, 38.08], [-2.26, 6.26, 49.17], [-3.67, 5.08, 48.19], [-9.32, -1.98, 48.19], [-2.57, 8.08, 48.19], [-5.55, 5.63, 46.95], [-7.37, 6.19, 45.72], [-5.13, 3.78, 45.73], [-4.16, 6.92, 45.73], [-7.75, -0.71, 44.46], [-9.23, -1.92, 43.19], [-2.67, 8.13, 43.19], [-3.67, 4.98, 43.19], [-2.27, 6.25, 41.92], [-4.11, 6.83, 40.69], [-1.86, 4.43, 40.59], [-9.64, -0.1, 40.7], [-5.61, 5.67, 39.41], [-7.07, 4.3, 38.21], [-3.86, 5.13, 38.11], [-5.95, 7.63, 38.21]], "largest_force_eV_per_A": 0.054}, "notes_on_the_results": {"warnings": ["Spin–orbit coupling may close or invert Bi₂Te₃'s gap, so its edges may be out by a few tenths of an eV.", "The Fermi level has reached r²SCAN's own conduction band, whose carriers hold it back, so the barriers are less sure. The edges are read just behind the relaxed atoms.", "The joined cell has rearranged, moving an atom of Bi in Bi₂Te₃ by 3.3 Å, and another search could end elsewhere.", "The comparison with measurements had no search of the whole zone, and took every spin–orbit shift from r²SCAN, so it doesn't test how the edges of Bi₂Te₃ are found here."], "why_null": "Values of electron_barrier_eV, hole_barrier_eV, other_endings, interface_dipole_eV and bare_work_function_eV that aren't known to be sound are left out."}, "run_times": ["structure search with the learned potential PET-MAD and D3 (185 atoms): 442 s on 16 vCPUs (AMD EPYC).", "r²SCAN+rVV10 potentials and edges of a bulk crystal in our DFT code (5 atoms): 7 s on 16 vCPUs (AMD EPYC).", "HSE06 band edges of a bulk crystal in our DFT code (5 atoms): 10 s on 16 vCPUs (AMD EPYC).", "r²SCAN+rVV10 relaxation of a slab in our DFT code, 5 runs (80 to 185 atoms): 80 to 1,385 s each on 16 vCPUs (AMD EPYC, Intel Xeon).", "r²SCAN+rVV10 single point of a slab in our DFT code, 2 runs (185 atoms): 388 to 971 s each on 60 vCPUs (AMD EPYC, Intel Xeon).", "r²SCAN+rVV10 single point of a slab in our DFT code, 3 runs (80 to 105 atoms): 136 to 365 s each on 16 vCPUs (AMD EPYC, Intel Xeon).", "HSE06 band edges of Bi₂Te₃, at listed points and over the zone, in our DFT code (5 atoms): 14 s on 16 vCPUs (AMD EPYC).", "HSE06 band edges of Bi₂Te₃ over the zone, without and with spin–orbit coupling, each started from r²SCAN, in our DFT code (5 atoms): 174 s on 16 vCPUs (Intel Xeon)."]}